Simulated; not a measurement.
{"formula": "Cs8At3Cl4", "space_group": "C2/m", "property": "orbital make-up of the electronic states", "method": {"name": "r²SCAN+rVV10, with Löwdin's projections of the states", "program": "our DFT code", "known_error": "In our tests on 61 crystals, our DFT code and VASP agreed within 0.05 eV on a centre and 1 point on a share nine times in ten, but another choice of orbitals often changes a share by 10 to 60% of itself, and typically moves a centre by 0.1 eV, or by 0.3 for an early metal's d and 0.7 for a metal's p."}, "notes": ["Our DFT code projects the states on free atoms' orbitals, made orthogonal by Löwdin's method, and our own script averages over energy, so counts and shares are approximate.", "A shell's centre is the mean energy of the middle 80% of its filled states, over all its element's atoms, and its marks are the means around their 10% and 90% points. Its count includes its share of the bonds, so a formally empty shell has one too.", "Energies are from the Fermi level, and states are counted down to −17 eV. A shell may have gaps between its marks, so its centre is a mean and needn't be a level. Weight in a distant band can pull a mark far out, and the centre too.", "Densities of states are of both spins, and are converged to about 5%, except beside narrow peaks and in dips. Those at the Fermi level are averaged over about 0.1 eV, so beside a steep edge they take in its tail.", "The empty d shell of Cs isn't projected on, though those of Ca, Sr and Ba are. So the other atoms' figures take in part of that weight, and can read up to about a fifth higher than they would beside one of those three.", "These states are calculated without spin–orbit coupling, which would split At 6p and Cs 5p.", "The remaining notes are on the crystal's structure and ground state.", "Nearly all the compounds of At from which the hull is built are copies of like elements' compounds, so a missing competing phase is likelier than usual.", "Spin–orbit coupling, left out unless a result names it, is strong in At. In our r²SCAN tests it raised four astatides' formation energies by 0.2 eV per At atom, lowered KAtF₄'s by as much, and narrowed the astatides' gaps by up to 0.9 eV."], "caution": "Some of these results are doubtful; see the notes after them.", "structure": {"cell": {"a": 14.865, "b": 14.805, "c": 10.459, "beta": 134.97}, "sites": [["Cs", "4g", 0, 0.2626, 0], ["Cs", "4h", 0, 0.2586, 0.5], ["Cs", "4i", 0.277, 0, 0.527], ["Cs", "4i", 0.267, 0, 0.0123], ["At", "2a", 0, 0, 0], ["At", "4f", 0.25, 0.25, 0.5], ["Cl", "2b", 0, 0.5, 0], ["Cl", "2d", 0, 0.5, 0.5], ["Cl", "4e", 0.25, 0.25, 0]], "relaxed_in": "r²SCAN+rVV10", "starting_structure": "a guess, made by putting other elements into another crystal's structure, with its cell estimated from like compounds, by learned potentials and a fit to DFT's volumes"}, "values": {"filled_shells": {"Cs 5p": {"electrons_per_atom": 6.0, "centre_eV": -10.79, "lower_mark_eV": -10.9, "upper_mark_eV": -10.7}, "At 6p": {"electrons_per_atom": 5.7, "centre_eV": -4.11, "lower_mark_eV": -4.5, "upper_mark_eV": -3.8}, "Cl 3p": {"electrons_per_atom": 5.8, "centre_eV": -4.86, "lower_mark_eV": -5.2, "upper_mark_eV": -4.5}}, "states_at_the_fermi_level_per_eV_per_atom": 0.054, "mean_states_per_eV_per_atom_in_ranges_from_the_fermi_level": {"−1.5 to 0 eV": 0.044, "−0.3 to 0 eV": 0.2, "0 to 0.3 eV": 0.022, "0 to 1.5 eV": 0.31}, "shares_at_the_fermi_level_percent": {"At 6p": 3, "Cl 3p": 2, "the rest": 95}, "states_at_the_fermi_level_per_eV_per_atom_of_its_element": {"At 6p": 0.008, "Cl 3p": 0.004}}, "ground_state": {"method": "r²SCAN+rVV10", "program": "our DFT code", "energy_above_hull_meV_per_atom": 98, "magnetic_order": "ferromagnetic", "kind_of_order_is_decided_in_this_method": false}, "notes_on_the_results": {"notes": ["Averaged over about 0.1 eV, the curve that gives the ranges' means has 0.172 at its own Fermi level, so the figures at the Fermi level depend much on how the states are smeared and sampled.", "Within 1.5 eV of the Fermi level the density of states, per eV and atom and averaged over about 0.1 eV, is highest (0.92) at +1.35 eV. Unaveraged, it is under 0.002, as in a gap or a very light band, from about −3.73 to −0.48 eV.", "The rest of the states lies in shells that aren't named, such as most elements' outer s, or in no orbital, as between the atoms. At the Fermi level it is so large that the named shells are a poor description. Most metals' empty p shells aren't projected on, so their neighbours' counts and shares take in part of that weight.", "The remaining notes are on the crystal's structure and ground state.", "The magnetic order is undecided, since a rougher run with opposed spins, which are slight within the atomic spheres, ended near or below parallel spins and wasn't followed up. DFT often gives a metal weak moments that the real one lacks, so this one's may not be real.", "The ground state's bands, in r²SCAN+rVV10, touch or overlap only slightly, and that functional can close a real gap."]}, "run_times": {"this_property": ["Our DFT code, r²SCAN+rVV10 single point with density of states (15 atoms, 80 k-points, 576-point k-mesh for the density of states, spin-polarised): 15 min on 16 vCPUs (Intel Xeon)."]}}